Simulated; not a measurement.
{"formula": "Mg5Pt6Zn", "space_group": "Cmmm", "property": "Bader charges", "method": {"name": "r²SCAN, with Bader's analysis of the density", "program": "our DFT code", "known_error": "In our tests on over 100 crystals, our DFT code's and VASP's mean charges of an element differed by 0.01 e in the median, and by about 0.3 e at most, in perchlorates, where our DFT code's match a calculation with all the electrons."}, "notes": ["Sites are numbered by element in the order of the structure's list, and are given only where an element's atoms differ by 0.05 e or more.", "A Bader charge is not an oxidation state: in a salt it's usually smaller, and in an alloy it also counts how the atoms share the space.", "Our own script averages the atoms' charges, and gives any maximum of the density on a bond between two like atoms of a non-metal or metalloid to those atoms.", "Electrons between the atoms, as in an electride, count as an atom's unless the density has a maximum there.", "The values leave out spin–orbit coupling."], "structure": {"cell": {"a": 4.174, "b": 12.519, "c": 6.98}, "sites": [["Mg", "2a", 0, 0, 0], ["Mg", "4i", 0, 0.3329, 0], ["Mg", "4j", 0, 0.3349, 0.5], ["Pt", "4l", 0, 0.5, 0.2545], ["Pt", "8n", 0, 0.1653, 0.2536], ["Zn", "2d", 0, 0, 0.5]], "relaxed_in": "r²SCAN", "starting_structure": "a guess, made by putting other elements into another crystal's structure, and relaxing or resizing it with learned potentials"}, "values": {"mean_charges_e": {"Mg": 1.63, "Pt": -1.45, "Zn": 0.55}, "charges_of_unlike_sites_e": {"Pt1": -1.36, "Pt2": -1.49}, "mean_basin_volumes_Å3": {"Mg": 5.1, "Pt": 24.3, "Zn": 11.1}}, "ground_state": {"method": "r²SCAN", "program": "our DFT code", "energy_above_hull_meV_per_atom": 0, "magnetic_order": "none"}, "run_times": {"this_property": ["Our DFT code, r²SCAN single point with Bader charges (12 atoms, 480 k-points): 42 s on 4 vCPUs (AMD EPYC)."]}}